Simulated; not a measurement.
{"material": "P6₃/m AcBr₃(10-10) on F-43m InSb(111)A", "family": "junctions of semiconductors and insulators", "design": {"substrate": "InSb", "film": "AcBr3", "fit": 1}, "method": "One abrupt interface between two stoichiometric slabs in vacuum, at 0 K, with the film strained to the substrate. Indices are on the axes of each space group's standard setting. Each crystal was relaxed beforehand in r²SCAN+rVV10 in VASP. The learned potential PET-MAD ranked its faces and endings, and with D3 chose the arrangement, and but for magnetic metals and some other magnets set the film's thinning and inner displacements and each slab's far face, which DFT holds as they are. r²SCAN+rVV10 in our DFT code (PAW, 480 eV, dipole correction) relaxed up to 6 Å on each side of the interface, and the same atoms of each slab alone, for up to three pairs of endings. The values are those of the pair whose joined cell has the lowest energy in that DFT, once their unlike far faces are allowed for. The joined cells have the same atoms, and what one far face costs more than another is taken from single points of the same method, on slabs as wide as one repeat of the ending, which have those far faces, as the potential relaxed them, under the same top. Band edges are those of the unstrained bulk crystals in HSE06, plus any spin–orbit shift, lined up by the atoms' potentials in each slab's middle, and followed to the interface along any field there. The spin–orbit shifts of InSb are HSE06's own, on that build. They're how far the whole zone's edges move, against the mean potential, when the coupling is turned on. The spin–orbit shifts of AcBr₃ are from r²SCAN in VASP. A bare slab's levels follow its field only until a band edge reaches the Fermi level, but the dipole follows it all the way, as the joined cell's levels do.", "check_against_measurements": {"summary": "The valence offsets were compared with published measurements on 103 pairs, whatever face was measured, and the conduction offsets on 40, many of them derived from measured gaps. They were 0.91 and 0.93 eV off (root mean square). Half of the valence offsets were within 0.38 eV, but 19 missed by over 1 eV, and the worst by 3.9 eV. Sorted afterwards, those with a face that is said to be made neutral by a partly filled plane, or with a warning of a field, did no better than predicting no change, and those with a gap of over 6 eV were about 1.2 eV off. The work and the dipole are unchecked. About a fifth of the library was added after this comparison: most of its magnets, ordered alloys and semimetals, every crystal of over 24 atoms, and those with Pr, Nd or a noble gas.", "properties": {"valence offset": {"bar": "missed, with a mean error in a change of 0.92 eV, against a bar of 0.35 and 1.76 for predicting no change", "least_change_taken_as_resolved": "0.95 eV"}, "conduction offset": {"bar": "missed, with a mean error in a change of 0.70 eV, against a bar of 0.35 and 1.42 for predicting no change", "least_change_taken_as_resolved": "0.95 eV"}}}, "known_limit": "Our DFT code often warns that a k-mesh, which is shifted off Γ, lacks the crystal's symmetry. For 107 bulk crystals with that warning, the HSE06 gaps were within 0.1 eV of VASP's. Its effect on the slabs is untested.", "warnings": ["Nothing tests how far the two crystals would react in time, or whether this interface could be grown. Other faces, endings or oxygen contents can give very different values."], "caution": "Some of these results are doubtful; see the notes after them.", "substrate": {"formula": "InSb", "space_group": "F-43m", "lattice_lengths_A": [6.528, 6.528, 6.528], "face": "(111)A", "cells_in_the_ending": 4, "outer_planes_before_relaxing": "In₃, Sb₄ at 0.9 Å", "on_the_relaxed_bare_face": "each element's outermost atom lies at a depth of 0.0 Å for In and 0.0 Å for Sb", "hse06_gap_eV": 0.06, "r2scan_rvv10_gap_without_spin_orbit_coupling_eV": 0.09, "spin_orbit_coupling_included": true, "bare_ionisation_energy_eV": null, "bare_electron_affinity_eV": null}, "film": {"formula": "AcBr3", "space_group": "P6_3/m", "lattice_lengths_A": [8.083, 8.083, 4.706], "face": "(10-10)", "cells_in_the_ending": 1, "outer_planes_before_relaxing": "Br, AcBr at 1.6 Å, Br at 2.1 Å", "on_the_relaxed_bare_face": "each element's outermost atom lies at a depth of 0.0 Å for Br and 1.8 Å for Ac", "note": "The lattice lengths are the unstrained crystal's, and the bare levels the strained film's.", "hse06_gap_eV": 4.93, "r2scan_rvv10_gap_without_spin_orbit_coupling_eV": 4.54, "spin_orbit_coupling_included": true, "bare_ionisation_energy_eV": 7.73, "bare_electron_affinity_eV": 2.8}, "fit": "2 cells of AcBr₃(10-10) on 4 of InSb(111)A, with [1-21-3] along [10-1], in 73.8 Å² and 96 atoms; the film is strained by −1.1% and −1.9% in the plane and +1.8% along its normal", "values": {"valence_offset_eV": -3.13, "conduction_offset_eV": 1.73, "work_of_separation_J_per_m2": 0.21, "shortest_distance_across_A": 3.46, "interface_dipole_eV": 0.32, "alignment": "straddling (type I), with the lower conduction edge in InSb and the higher valence edge in InSb"}, "standard_errors": {}, "definitions": {"valence_offset_eV": "The film's valence edge less the substrate's.", "conduction_offset_eV": "The film's conduction edge less the substrate's.", "work_of_separation_J_per_m2": "The energy to part the interface into two relaxed slabs, with the film still strained.", "shortest_distance_across_A": "The shortest distance between an atom of the substrate and one of the film.", "interface_dipole_eV": "How far joining raises the film's levels against the substrate's, from where a common vacuum level puts them."}, "search": ["the learned potential PET-MAD, with D3's dispersion, relaxed 32 placings of 2 pairs of endings, and has a work of separation of 0.33 J/m² for this one", "InSb(111)A is made neutral by a partly filled outer plane, and ends, before relaxing and in 4 cells of its face, in In₃, Sb₄ at 0.9 Å", "AcBr₃ ends, before relaxing and in one cell of its face, in Br, AcBr at 1.6 Å, Br at 2.1 Å"], "other_endings": null, "bonding": "shortest distance across 3.46 Å (Br–In, the film's atom first); contacts within 1.17 times their covalent radii and 0.7 Å of both atoms' shortest: none", "structure": {"cell_A": [[9.231, 0.0, 0.0], [-4.616, 7.995, 0.0], [0.0, 0.0, 57.6]], "symbols": "In Sb Sb Sb Sb In In In In Sb Sb Sb Sb In In In In Sb Sb Sb Sb In In In In Sb Sb Sb Sb In In In In Sb Sb Sb Sb In In In In Sb Sb Sb Sb In In In Br Br Ac Br Br Ac Br Br Br Br Ac Br Br Ac Br Br Br Br Ac Br Br Ac Br Br Br Br Ac Br Br Ac Br Br Br Br Ac Br Br Ac Br Br Br Br Ac Br Br Ac Br Br", "substrate_atoms": 48, "positions_from_the_learned_potential_A": [[9.19, 0.01, 6.87], [4.62, 7.98, 9.8], [-2.29, 3.99, 9.4], [0.0, 7.96, 9.4], [2.29, 4.0, 9.41], [2.42, 1.38, 10.46], [-0.0, 5.32, 10.45], [6.81, 1.38, 10.46], [4.62, 5.19, 10.46], [2.31, 1.33, 13.32], [0.0, 5.33, 13.32], [6.92, 1.33, 13.32], [4.62, 5.33, 13.32], [4.62, 2.66, 14.26], [2.31, 6.66, 14.26], [0.0, 2.66, 14.26], [-2.31, 6.66, 14.26], [4.62, 2.66, 17.08], [2.31, 6.66, 17.08], [0.0, 2.66, 17.08], [-2.31, 6.66, 17.08], [-2.31, 4.0, 18.03], [-4.62, 7.99, 18.03], [2.31, 4.0, 18.03], [0.0, 7.99, 18.03], [-2.31, 4.0, 20.85], [-4.62, 7.99, 20.85], [2.31, 4.0, 20.85], [0.0, 7.99, 20.85], [-0.0, 5.33, 21.79], [2.31, 1.33, 21.79], [4.62, 5.33, 21.79], [6.92, 1.33, 21.79], [0.01, 5.35, 24.65], [2.3, 1.34, 24.58], [4.62, 5.36, 24.58], [6.93, 1.36, 24.61], [2.34, 6.69, 25.61], [4.6, 2.69, 25.49], [-2.33, 6.69, 25.57], [0.01, 2.66, 25.61], [2.61, 6.92, 28.49], [4.56, 2.72, 28.3], [-2.74, 6.93, 28.37], [-0.03, 2.34, 28.5], [-2.19, 4.17, 28.45], [-0.08, 7.83, 28.45], [2.11, 4.16, 28.55], [6.45, 4.38, 50.73], [3.65, 6.0, 49.27], [-2.52, 6.9, 48.87], [0.22, 5.32, 48.61], [6.23, 4.51, 46.84], [-0.24, 2.92, 46.59], [-4.15, 7.84, 46.29], [-0.24, 5.59, 44.85], [3.22, 6.22, 43.66], [-2.1, 3.98, 42.14], [7.84, 0.9, 41.91], [-3.25, 7.3, 41.51], [2.78, 6.5, 39.87], [5.53, 4.91, 39.48], [-0.68, 5.83, 39.25], [-3.7, 7.59, 37.73], [6.69, 4.22, 36.53], [3.68, 5.93, 35.06], [-2.56, 6.9, 34.79], [0.24, 5.28, 34.53], [6.22, 4.51, 32.81], [-0.24, 2.87, 32.45], [-4.14, 7.81, 32.05], [-0.24, 5.57, 30.95], [4.14, 0.39, 50.73], [1.35, 2.0, 49.27], [4.41, 2.9, 48.87], [7.15, 1.32, 48.61], [3.92, 0.52, 46.84], [2.07, 6.91, 46.59], [2.77, 3.84, 46.29], [6.69, 1.59, 44.85], [0.92, 2.23, 43.66], [0.21, 7.98, 42.14], [0.92, 4.9, 41.91], [3.67, 3.3, 41.51], [0.47, 2.51, 39.87], [3.22, 0.91, 39.48], [6.24, 1.83, 39.25], [3.22, 3.59, 37.73], [4.38, 0.23, 36.53], [1.4, 2.0, 35.06], [4.42, 2.87, 34.77], [7.21, 1.26, 34.59], [3.9, 0.49, 32.81], [2.08, 6.9, 32.46], [2.78, 3.81, 31.95], [6.64, 1.58, 31.01]], "relaxed_positions_A": [[9.19, 0.01, 6.87], [4.62, 7.98, 9.8], [-2.29, 3.99, 9.4], [0.0, 7.96, 9.4], [2.29, 4.0, 9.41], [2.42, 1.38, 10.46], [-0.0, 5.32, 10.45], [6.81, 1.38, 10.46], [4.62, 5.19, 10.46], [2.31, 1.33, 13.32], [0.0, 5.33, 13.32], [6.92, 1.33, 13.32], [4.62, 5.33, 13.32], [4.62, 2.66, 14.26], [2.31, 6.66, 14.26], [0.0, 2.66, 14.26], [-2.31, 6.66, 14.26], [4.62, 2.66, 17.08], [2.31, 6.66, 17.08], [0.0, 2.66, 17.08], [-2.31, 6.66, 17.08], [-2.31, 4.0, 18.03], [-4.62, 7.99, 18.03], [2.31, 4.0, 18.03], [0.0, 7.99, 18.03], [-2.31, 4.0, 20.85], [-4.62, 7.99, 20.85], [2.31, 4.0, 20.85], [0.0, 7.99, 20.85], [0.0, 5.33, 21.79], [2.31, 1.33, 21.79], [4.62, 5.33, 21.79], [6.92, 1.33, 21.79], [-0.01, 5.35, 24.65], [2.3, 1.35, 24.59], [4.61, 5.35, 24.59], [6.92, 1.36, 24.61], [2.33, 6.69, 25.58], [4.6, 2.69, 25.52], [-2.35, 6.7, 25.58], [0.01, 2.66, 25.58], [2.61, 6.88, 28.44], [4.6, 2.7, 28.35], [-2.78, 6.96, 28.39], [0.0, 2.36, 28.44], [-2.17, 4.2, 28.44], [-0.09, 7.81, 28.43], [2.13, 4.14, 28.43], [6.42, 4.39, 50.94], [3.62, 6.0, 49.48], [-2.55, 6.9, 49.08], [0.19, 5.32, 48.81], [6.19, 4.52, 47.05], [-0.27, 2.92, 46.8], [-4.18, 7.84, 46.5], [-0.27, 5.59, 45.06], [3.19, 6.23, 43.86], [-2.13, 3.98, 42.34], [7.81, 0.91, 42.11], [-3.28, 7.3, 41.71], [2.74, 6.51, 40.08], [5.5, 4.91, 39.68], [-0.72, 5.83, 39.46], [-3.73, 7.59, 37.93], [6.65, 4.23, 36.73], [3.68, 5.94, 35.2], [-2.55, 6.88, 34.98], [0.21, 5.29, 34.67], [6.24, 4.48, 32.99], [-0.25, 2.88, 32.63], [-4.14, 7.8, 32.24], [-0.18, 5.51, 31.03], [4.11, 0.39, 50.94], [1.31, 2.0, 49.48], [4.38, 2.9, 49.08], [7.12, 1.33, 48.81], [3.89, 0.52, 47.05], [2.03, 6.92, 46.8], [2.74, 3.84, 46.5], [6.65, 1.6, 45.06], [0.88, 2.23, 43.86], [0.17, 7.98, 42.34], [0.89, 4.9, 42.11], [3.64, 3.31, 41.71], [0.44, 2.51, 40.08], [3.19, 0.91, 39.68], [6.21, 1.83, 39.46], [3.19, 3.59, 37.93], [4.35, 0.23, 36.73], [1.38, 1.97, 35.2], [4.39, 2.87, 34.97], [7.14, 1.28, 34.71], [3.93, 0.47, 32.99], [2.07, 6.89, 32.63], [2.78, 3.8, 32.19], [6.71, 1.53, 31.08]], "largest_force_eV_per_A": 0.046}, "notes_on_the_results": {"warnings": ["The slab of InSb carries a field, by which its levels are put 0.30 eV lower at the interface than in its middle. The values are less sure for that.", "Alone, the slab of InSb has states deep in its gap, as a face that isn't fully reconstructed does. Its bare levels, the dipole and the work may therefore be far from a real surface's, and so may the line-up where the crystals hardly bond.", "Spin–orbit coupling may close or invert InSb's gap, so its edges may be out by a few tenths of an eV.", "The joined cell has next to no gap in r²SCAN, so the offsets depend on how the states there are filled.", "The comparison with measurements ranked the pairs of endings by their works of separation less the learned potential's costs of cutting their faces, and wasn't repeated with this ranking.", "The comparison with measurements had no search of the whole zone, and took every spin–orbit shift from r²SCAN, so it doesn't test how the edges of InSb are found here."], "why_null": "Values of other_endings, bare_ionisation_energy_eV and bare_electron_affinity_eV that aren't known to be sound are left out."}, "run_times": ["structure search with the learned potential PET-MAD and D3 (96 atoms): 204 s on 16 vCPUs (Intel Xeon).", "r²SCAN+rVV10 potentials and edges of a bulk crystal in our DFT code (2 atoms): 5 s on 16 vCPUs (AMD EPYC).", "HSE06 band edges of a bulk crystal in our DFT code (2 atoms): 6 s on 16 vCPUs (AMD EPYC).", "r²SCAN+rVV10 potentials and edges of a bulk crystal in our DFT code (8 atoms): 7 s on 16 vCPUs (Intel Xeon).", "HSE06 band edges of a bulk crystal in our DFT code (8 atoms): 58 s on 16 vCPUs (AMD EPYC).", "r²SCAN+rVV10 relaxation of a slab in our DFT code, 3 runs (48 to 96 atoms): 115 to 1,939 s each on 16 vCPUs (Intel Xeon).", "r²SCAN+rVV10 single point of a slab in our DFT code, 2 runs (96 atoms): 707 to 887 s each on 60 vCPUs (Intel Xeon).", "r²SCAN+rVV10 relaxation of a slab in our DFT code, 2 runs (48 atoms): 61 to 134 s each on 16 vCPUs (AMD EPYC, Intel Xeon).", "r²SCAN+rVV10 single point of a slab in our DFT code, 2 runs (48 atoms): 77 to 217 s each on 16 vCPUs (AMD EPYC, Intel Xeon).", "r²SCAN+rVV10 single point of a slab in our DFT code (48 atoms): 225 s on 16 vCPUs (Intel Xeon).", "r²SCAN+rVV10 single points of two or three slabs that differ in their far faces, for the ranking, in our DFT code (48 to 56 atoms): 292 s on 16 vCPUs (Intel Xeon).", "HSE06 band edges of InSb, at listed points and over the zone, in our DFT code (2 atoms): 8 s on 16 vCPUs (AMD EPYC).", "HSE06 band edges of InSb over the zone, without and with spin–orbit coupling, each started from r²SCAN, in our DFT code (2 atoms): 74 s on 16 vCPUs (Intel Xeon).", "HSE06 band edges of AcBr₃, at listed points and over the zone, in our DFT code (8 atoms): 11 s on 16 vCPUs (AMD EPYC)."]}